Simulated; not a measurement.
{"series": "Wet etching by HF with H₃O⁺, with 3 further water molecules: Si–CH₃, with OH or OSiH₃ on the centre", "what_changes": "the number of OSiH₃ groups on the centre", "about": "These values are gathered from the members' own records, and the series may have further members that aren't given here. A pair of members is compared in the methods that have both. The methods disagree on it if two put it in opposite orders, each by more than any stated margin, and it's otherwise too close to tell if one is within that margin. Signs are counted likewise. A percentage is null where the mean size is within the margin. Agreement between methods doesn't show that they're right.", "quantities": [{"quantity": "the free-energy barrier at 25 °C, in kJ/mol, as the largest rise from the separate reactants, their complex or an intermediate", "methods_and_checks": ["Each cluster is a free molecule, whose name gives the bond that breaks after a dash, or as atoms 1 and 2 of its SMILES, and one step's rate isn't a film's etch rate. The functionals' values are def2-TZVPD single points by PySCF 2.15.1, in SMD water unless another continuum is named, on B3LYP-D4's structures, which a learned potential proposed, and with B3LYP-D4's vibrations. Any CCSD(T) is Psi4 1.11's DLPNO, with MP2's correction to the basis limit and ωB97M-V's solvation. The separate reactants are the cluster alone, and the etchant with its waters, each at 1 mol/L but for water, which is pure. Every method's barrier is along the path whose top is the lowest found by ωB97M-V, though it may start from a minimum beside that path, and every method's highest free energy is on that same path, which needn't be the lowest by the other methods. These calculations missed their check against measurements. ωB97M-V's barriers are 13 kJ/mol (17%) off on average for molecules in water, and order 49 of 53 clearly different pairs rightly, but its differences are about as far off as the measured ones are large. Against films' etch rates it's 27 kJ/mol (30%) off for Si, Ge and their compounds, and 44 (54%) too low for metals' oxides. It orders only 24 of 35 clear pairs of films rightly, and wrongly makes nitride faster than silica in dilute HF, and Ge slower than Si in H₂O₂.", "The etchant's parts start together, and the cost of bringing them together from a dilute bath is left out."], "members": [{"member": "Si(OH)₃–CH₃", "note": "Associative. Its zero leaves out the coming together of HF and H₃O⁺ from a dilute bath, whose free energy is +21 kJ/mol by ωB97M-V at 1 mol/L, from three waters round each.", "ωB97M-V": 157.7, "PBE0-D3(BJ)": 154.7, "r²SCAN-D4": 142.4, "LC-ωPBE-D3(BJ)": 160.4, "CCSD(T)": 165.7, "ωB97M-V in C-PCM": 161.6}, {"member": "Si(OSiH₃)(OH)₂–CH₃", "note": "Associative. Its zero leaves out the coming together of HF and H₃O⁺ from a dilute bath, whose free energy is +21 kJ/mol by ωB97M-V at 1 mol/L, from three waters round each.", "ωB97M-V": 157.8, "PBE0-D3(BJ)": 158.7, "r²SCAN-D4": 147.0, "LC-ωPBE-D3(BJ)": 161.3, "ωB97M-V in C-PCM": 157.4}, {"member": "Si(OSiH₃)₂(OH)–CH₃", "note": "Associative. Its zero leaves out the coming together of HF and H₃O⁺ from a dilute bath, whose free energy is +21 kJ/mol by ωB97M-V at 1 mol/L, from three waters round each.", "ωB97M-V": 164.6, "PBE0-D3(BJ)": 165.3, "r²SCAN-D4": 152.4, "LC-ωPBE-D3(BJ)": 166.2, "ωB97M-V in C-PCM": 164.9}, {"member": "Si(OSiH₃)₃–CH₃", "note": "Associative. Its zero leaves out the coming together of HF and H₃O⁺ from a dilute bath, whose free energy is +21 kJ/mol by ωB97M-V at 1 mol/L, from three waters round each.", "ωB97M-V": 174.1, "PBE0-D3(BJ)": 176.6, "r²SCAN-D4": 164.0, "LC-ωPBE-D3(BJ)": 178.3, "ωB97M-V in C-PCM": 183.7}], "agreement": {"margin": 4.0, "all methods": {"on_each_member's_sign": {"agree": 4, "disagree": 0}, "on_each_pair's_order": {"agree": 4, "disagree": 1, "too_close_to_tell": 1}}, "PBE0-D3(BJ) against ωB97M-V": {"on_each_member's_sign": {"agree": 4, "disagree": 0}, "on_each_pair's_order": {"agree": 5, "disagree": 0, "too_close_to_tell": 1}, "mean_difference": 0.275, "mean_absolute_difference_as_percent_of_the_mean_size": 1.1, "mean_absolute_difference_in_changes_between_members_as_percent_of_their_mean_size": 29.8}, "r²SCAN-D4 against ωB97M-V": {"on_each_member's_sign": {"agree": 4, "disagree": 0}, "on_each_pair's_order": {"agree": 5, "disagree": 0, "too_close_to_tell": 1}, "mean_difference": -12.1, "mean_absolute_difference_as_percent_of_the_mean_size": 7.4, "mean_absolute_difference_in_changes_between_members_as_percent_of_their_mean_size": 30.4}, "LC-ωPBE-D3(BJ) against ωB97M-V": {"on_each_member's_sign": {"agree": 4, "disagree": 0}, "on_each_pair's_order": {"agree": 5, "disagree": 0, "too_close_to_tell": 1}, "mean_difference": 3.0, "mean_absolute_difference_as_percent_of_the_mean_size": 1.8, "mean_absolute_difference_in_changes_between_members_as_percent_of_their_mean_size": 15.4}, "ωB97M-V in C-PCM against ωB97M-V": {"on_each_member's_sign": {"agree": 4, "disagree": 0}, "on_each_pair's_order": {"agree": 4, "disagree": 0, "too_close_to_tell": 2}, "mean_difference": 3.35, "mean_absolute_difference_as_percent_of_the_mean_size": 2.2, "mean_absolute_difference_in_changes_between_members_as_percent_of_their_mean_size": 60.0}}}, {"quantity": "the path's highest free energy above the separate reactants at 25 °C, in kJ/mol", "methods_and_checks": ["Each cluster is a free molecule, whose name gives the bond that breaks after a dash, or as atoms 1 and 2 of its SMILES, and one step's rate isn't a film's etch rate. The functionals' values are def2-TZVPD single points by PySCF 2.15.1, in SMD water unless another continuum is named, on B3LYP-D4's structures, which a learned potential proposed, and with B3LYP-D4's vibrations. Any CCSD(T) is Psi4 1.11's DLPNO, with MP2's correction to the basis limit and ωB97M-V's solvation. The separate reactants are the cluster alone, and the etchant with its waters, each at 1 mol/L but for water, which is pure. Every method's barrier is along the path whose top is the lowest found by ωB97M-V, though it may start from a minimum beside that path, and every method's highest free energy is on that same path, which needn't be the lowest by the other methods. These calculations missed their check against measurements. ωB97M-V's barriers are 13 kJ/mol (17%) off on average for molecules in water, and order 49 of 53 clearly different pairs rightly, but its differences are about as far off as the measured ones are large. Against films' etch rates it's 27 kJ/mol (30%) off for Si, Ge and their compounds, and 44 (54%) too low for metals' oxides. It orders only 24 of 35 clear pairs of films rightly, and wrongly makes nitride faster than silica in dilute HF, and Ge slower than Si in H₂O₂.", "The etchant's parts start together, and the cost of bringing them together from a dilute bath is left out."], "members": [{"member": "Si(OH)₃–CH₃", "ωB97M-V": 157.7, "PBE0-D3(BJ)": 154.7, "r²SCAN-D4": 142.4, "LC-ωPBE-D3(BJ)": 160.4, "CCSD(T)": 165.7, "ωB97M-V in C-PCM": 161.6}, {"member": "Si(OSiH₃)(OH)₂–CH₃", "ωB97M-V": 157.8, "PBE0-D3(BJ)": 158.7, "r²SCAN-D4": 147.0, "LC-ωPBE-D3(BJ)": 161.3, "ωB97M-V in C-PCM": 157.4}, {"member": "Si(OSiH₃)₂(OH)–CH₃", "ωB97M-V": 164.6, "PBE0-D3(BJ)": 165.3, "r²SCAN-D4": 152.4, "LC-ωPBE-D3(BJ)": 166.2, "ωB97M-V in C-PCM": 164.9}, {"member": "Si(OSiH₃)₃–CH₃", "ωB97M-V": 174.1, "PBE0-D3(BJ)": 176.6, "r²SCAN-D4": 164.0, "LC-ωPBE-D3(BJ)": 178.3, "ωB97M-V in C-PCM": 183.7}], "agreement": {"margin": 4.0, "all methods": {"on_each_member's_sign": {"agree": 4, "disagree": 0}, "on_each_pair's_order": {"agree": 4, "disagree": 1, "too_close_to_tell": 1}}, "PBE0-D3(BJ) against ωB97M-V": {"on_each_member's_sign": {"agree": 4, "disagree": 0}, "on_each_pair's_order": {"agree": 5, "disagree": 0, "too_close_to_tell": 1}, "mean_difference": 0.275, "mean_absolute_difference_as_percent_of_the_mean_size": 1.1, "mean_absolute_difference_in_changes_between_members_as_percent_of_their_mean_size": 29.8}, "r²SCAN-D4 against ωB97M-V": {"on_each_member's_sign": {"agree": 4, "disagree": 0}, "on_each_pair's_order": {"agree": 5, "disagree": 0, "too_close_to_tell": 1}, "mean_difference": -12.1, "mean_absolute_difference_as_percent_of_the_mean_size": 7.4, "mean_absolute_difference_in_changes_between_members_as_percent_of_their_mean_size": 30.4}, "LC-ωPBE-D3(BJ) against ωB97M-V": {"on_each_member's_sign": {"agree": 4, "disagree": 0}, "on_each_pair's_order": {"agree": 5, "disagree": 0, "too_close_to_tell": 1}, "mean_difference": 3.0, "mean_absolute_difference_as_percent_of_the_mean_size": 1.8, "mean_absolute_difference_in_changes_between_members_as_percent_of_their_mean_size": 15.4}, "ωB97M-V in C-PCM against ωB97M-V": {"on_each_member's_sign": {"agree": 4, "disagree": 0}, "on_each_pair's_order": {"agree": 4, "disagree": 0, "too_close_to_tell": 2}, "mean_difference": 3.35, "mean_absolute_difference_as_percent_of_the_mean_size": 2.2, "mean_absolute_difference_in_changes_between_members_as_percent_of_their_mean_size": 60.0}}}]}